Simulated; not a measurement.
{"formula": "Ca3YAs3", "space_group": "P2_13", "property": "Bader charges", "method": {"name": "r²SCAN, with Bader's analysis of the density", "program": "our DFT code", "known_error": "In our tests on over 100 crystals, our DFT code's and VASP's mean charges of an element differed by 0.01 e in the median, and by about 0.3 e at most, in perchlorates, where our DFT code's match a calculation with all the electrons."}, "notes": ["A Bader charge is not an oxidation state: in a salt it's usually smaller, and in an alloy it also counts how the atoms share the space.", "Our own script averages the atoms' charges, and gives any maximum of the density on a bond between two like atoms of a non-metal or metalloid to those atoms.", "The remaining notes are on the crystal's structure and ground state.", "The gap in r²SCAN is typically 20 to 30% too narrow, by our tests."], "structure": {"cell": {"a": 8.872}, "sites": [["Ca", "4a", 0.0667, 0.0667, 0.0667], ["Ca", "4a", 0.5707, 0.5707, 0.5707], ["Ca", "4a", 0.8141, 0.8141, 0.8141], ["Y", "4a", 0.3152, 0.3152, 0.3152], ["As", "12b", 0.0058, 0.2495, 0.38]], "relaxed_in": "r²SCAN", "starting_structure": "a guess, made by putting other elements into another crystal's structure, and relaxing or resizing it with learned potentials"}, "values": {"mean_charges_e": {"Ca": 1.39, "Y": 1.76, "As": -1.98}, "mean_basin_volumes_Å3": {"Ca": 14.3, "Y": 17.0, "As": 38.2}}, "ground_state": {"method": "r²SCAN", "program": "our DFT code", "energy_above_hull_meV_per_atom": 4, "magnetic_order": "none"}, "run_times": {"this_property": ["Our DFT code, r²SCAN single point with Bader charges (28 atoms, 54 k-points): 56 s on 4 vCPUs (AMD EPYC)."]}}